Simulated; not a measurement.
{"formula": "EuBiO2(NO3)", "space_group": "Cm", "property": "plasma frequency and Fermi velocity", "method": {"name": "r²SCAN", "program": "The DFT code and BoltzTraP2 26.3.1", "known_error": "In our tests on 28 metals, its plasma frequencies missed the measured ones by 13% in the median and were mostly too high, most of all in the magnets Fe and FeSn, at 1.7 and 2.6 times the measured."}, "notes": ["BoltzTraP2 interpolated the bands from 726 irreducible k-points. The sums over the Fermi surface are at 300 K, without spin–orbit coupling. The plasma frequency is Drude's, unscreened. All electrons are taken to have one mean free path λ, which isn't calculated. Correlations that make electrons heavier are left out.", "r²SCAN puts europium's filled 4f states too high, so the real crystal may be a semiconductor, with no Fermi surface.", "These are the figures of the magnetic order that is given, and can change much with that order.", "The remaining notes are on the crystal's structure and ground state.", "r²SCAN can make the volume of a compound of divalent Eu 5% too small.", "r²SCAN can choose the wrong magnetic order in a metal."], "caution": "The crystal's structure or ground state is in some doubt; see the notes after the results.", "values": {"plasma_frequency_eV": 0.25, "rms_fermi_velocity_1e5_m_per_s": 0.27, "resistivity_times_mean_free_path_1e-16_ohm_m2": 270, "lowest_plasma_frequency_eV": 0.22, "highest_plasma_frequency_eV": 0.3, "resistivity_times_mean_free_path_along_best_axis_1e-16_ohm_m2": 226, "resistivity_times_mean_free_path_along_worst_axis_1e-16_ohm_m2": 333, "spin_polarisation_of_current_percent": 100}, "structure": {"cell": {"a": 5.626, "b": 14.029, "c": 5.694, "beta": 90.39}, "sites": [["Eu", "4b", 0, 0.1544, 0], ["Bi", "4b", 0.0016, 0.3242, 0.4961], ["N", "2a", 0.485, 0, 0.0237], ["N", "2a", 0.9837, 0, 0.5203], ["O", "2a", 0.0587, 0, 0.7332], ["O", "2a", 0.2861, 0, 0.1293], ["O", "4b", 0.084, 0.421, 0.9756], ["O", "4b", 0.2494, 0.2478, 0.7329], ["O", "4b", 0.2482, 0.2481, 0.2597], ["O", "4b", 0.4456, 0.4214, 0.4191]], "relaxed_in": "r²SCAN", "starting_structure": "a guess, made by putting other elements into another crystal's structure, and relaxing or resizing it with learned potentials"}, "ground_state": {"method": "r²SCAN", "program": "dft", "energy_above_hull_meV_per_atom": 34, "magnetic_order": "ferromagnetic", "kind_of_order_is_decided_in_this_method": false}, "notes_on_the_results": {"notes": ["The plasma frequency is 0.30 eV at 9° from the normal to the ab plane, 0.24 along b and 0.22 at 9° from a, with a root mean square of 0.25.", "The resistivity times λ is 226 × 10⁻¹⁶ Ω m² along c, 270 along b and 333 along a, with a harmonic mean of 270.", "The mean plasma frequency is 0.25 eV for the majority spin and 0.00 eV for the minority spin, which add in squares. In these sums the two spins have 0.47 and 0.00 states per eV and atom. With one relaxation time, the current's spin polarisation is 100%, in favour of the majority spin.", "The remaining notes are on the crystal's structure and ground state.", "The magnetic order is undecided, since the lowest states are too close to rank with confidence.", "r²SCAN puts europium's filled 4f states too high, which often closes a gap, and then makes its magnetic order unreliable. In that functional the crystal's electrons nearly fill whole bands, so the real one may well be a semiconductor."]}, "run_times": {"this_property": ["r²SCAN single point with band energies, 5 runs (16 atoms, 480 k-points, spin-polarised): from 63 s (bands at 320 k-points) to 3.6 min (bands at 726 k-points) on 16 vCPUs, summing to 9.5 min.", "BoltzTraP2, band interpolation and Boltzmann transport, 3 runs (16 atoms, 13 bands): from 5 s (103 irreducible k-points) to 7 s (726 irreducible k-points) on 4 vCPUs (Intel Xeon), summing to 19 s.", "Together these used 2.5 vCPU-hours."]}}